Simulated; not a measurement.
{"material": "P4/mmm FePt(001) on Fm-3m PbS(100)", "family": "metals on semiconductors and insulators", "design": {"substrate": "PbS", "film": "FePt", "fit": 1}, "method": "One abrupt interface between two stoichiometric slabs in vacuum, at 0 K, with the film strained to the substrate. Indices are on the axes of each space group's standard setting. Each crystal was relaxed beforehand in r²SCAN+rVV10 in VASP. The learned potential PET-MAD ranked its faces and endings, and with D3 chose the arrangement, and but for magnetic metals and some other magnets set the film's thinning and inner displacements and each slab's far face, which DFT holds as they are. r²SCAN+rVV10 in our DFT code (PAW, 480 eV, dipole correction) relaxed up to 6 Å on each side of the interface, and the same atoms of each slab alone, for up to three pairs of endings. The values are those of the pair with the highest work of separation less the cost of its two cuts, which is the potential's less what the bare slabs gain in DFT. Band edges are those of the unstrained bulk crystals in HSE06, plus any spin–orbit shift, lined up by the atoms' potentials in each slab's middle, and followed to the interface along any field there. The spin–orbit shifts of PbS are HSE06's own, on that build. They're how far the whole zone's edges move, against the mean potential, when the coupling is turned on.", "check_against_measurements": {"summary": "The barriers were compared with published measurements on 249 pairs, whatever face was measured and with a pair's two barriers related by its measured gap, and were 0.45 eV off for electrons and 0.53 for holes (root mean square), with the largest misses on wide gaps. Their differences between two substrates under one metal beat predicting none, though for electrons only narrowly without the gaps of over 5 eV, but those between two metals on one substrate didn't: they were 0.44 eV off against 0.38, though 70% of those measured at 0.2 eV or more had the right sign. The works were compared with those of 62 pairs, mostly from liquid drops on ceramics or glass and then raised by 28% (the median by which the solid metals' calculated surface energies exceed their liquids' measured surface tensions), and were 0.76 J/m² too high on average, most of all on nitrides, SiC and diamond, and their differences were worse than predicting none (1.04 against 0.54 J/m²). The dipole is unchecked. Where two metals' barriers were calculated to differ by 0.65 eV or more, the measured difference was typically a third of that, so a ranking of metals is the calculation's, and may not hold in real contacts. The 25 electron barriers that were calculated at 0.6 eV or less, with 1.5 eV or more for holes, were 0.5 eV too low on average. About a fifth of the library was added after this comparison: most of its magnets, ordered alloys and semimetals, every crystal of over 24 atoms, and those with Pr, Nd or a noble gas. Eleven electron barriers with those metals, seven of them Cr's, were then 0.77 eV off, or 0.43 without Cr on BN, which was 2.2 eV too low. Three more were stopped unfinished.", "properties": {"electron barrier": {"bar": "missed, with an error in a change of substrate of 0.63 eV, against a bar of 0.40 and 1.31 for predicting no change", "least_change_taken_as_resolved": "0.65 eV"}, "hole barrier": {"bar": "missed, with an error in a change of substrate of 0.80 eV, against a bar of 0.40 and 1.71 for predicting no change", "least_change_taken_as_resolved": "0.8 eV"}}, "failed": {"a barrier's change between two metals on one substrate": "an error of 0.44 eV, against a bar of 0.40 and 0.38 for predicting no change", "work of separation": "an error in a change of 1.04 J/m², against a bar of 0.45 and 0.54 for predicting no change"}}, "known_limit": "Against measurements of liquid metals on crystals with a gap, this method's works of separation did worse than predicting no change. They are those of ideal, clean faces, and can be many times the measured ones, above all on diamond, SiC and nitrides. Our DFT code often warns that a k-mesh, which is shifted off Γ, lacks the crystal's symmetry. For 107 bulk crystals with that warning, the HSE06 gaps were within 0.1 eV of VASP's. Its effect on the slabs is untested.", "warnings": ["Nothing tests how far the two crystals would react in time, or whether this interface could be grown. Other faces, endings or oxygen contents can give very different values."], "caution": "Some of these results are doubtful; see the notes after them.", "substrate": {"formula": "PbS", "space_group": "Fm-3m", "lattice_lengths_A": [5.944, 5.944, 5.944], "face": "(100)", "cells_in_the_ending": 1, "outer_planes_before_relaxing": "PbS, PbS at 3.0 Å", "on_the_relaxed_bare_face": "each element's outermost atom lies at a depth of 0.0 Å for Pb and 0.0 Å for S", "hse06_gap_eV": 0.3, "r2scan_rvv10_gap_without_spin_orbit_coupling_eV": 0.59, "spin_orbit_coupling_included": true, "bare_ionisation_energy_eV": 4.4, "bare_electron_affinity_eV": 4.1}, "film": {"formula": "FePt", "space_group": "P4/mmm", "lattice_lengths_A": [2.727, 2.727, 3.709], "face": "(001)", "cells_in_the_ending": 1, "outer_planes_before_relaxing": "Fe, Pt at 1.9 Å", "on_the_relaxed_bare_face": "each element's outermost atom lies at a depth of 0.0 Å for Fe and 1.9 Å for Pt", "note": "The lattice lengths are the unstrained crystal's, and the bare levels the strained film's.", "bare_work_function_eV": 4.63}, "fit": "5 cells of FePt(001) on 2 of PbS(100), with [2-10] along [001], in 35.3 Å² and 72 atoms; the film is strained by −2.5% and −2.5% in the plane and +2.8% along its normal", "values": {"electron_barrier_eV": null, "hole_barrier_eV": null, "work_of_separation_J_per_m2": 2.07, "shortest_distance_across_A": 2.26, "interface_dipole_eV": null}, "standard_errors": {"electron_barrier_eV": null, "hole_barrier_eV": null, "interface_dipole_eV": null}, "definitions": {"electron_barrier_eV": "The substrate's conduction edge less the Fermi level.", "hole_barrier_eV": "The Fermi level less the substrate's valence edge.", "work_of_separation_J_per_m2": "The energy to part the interface into two relaxed slabs, with the film still strained.", "shortest_distance_across_A": "The shortest distance between an atom of the substrate and one of the film.", "interface_dipole_eV": "How far joining raises the film's levels against the substrate's, from where a common vacuum level puts them.", "standard_errors": "Rough allowances for tied endings, a field in a slab, charge in r²SCAN's bands or a semimetal's gap on the k-mesh. They aren't statistical, and leave out the method's own error."}, "search": ["the learned potential PET-MAD, with D3's dispersion, relaxed 32 placings of 2 pairs of endings, and has a work of separation of 3.52 J/m² for this one", "PbS ends, before relaxing and in one cell of its face, in PbS, PbS at 3.0 Å", "FePt ends, before relaxing and in one cell of its face, in Fe, Pt at 1.9 Å", "the potential has no spin, and was given Cr in place of Fe", "in the search, ferromagnetic FePt kept its bulk's structure throughout"], "other_endings": [], "bonding": "shortest distance across 2.26 Å (Fe–S, the film's atom first); contacts within 1.17 times their covalent radii and 0.7 Å of both atoms' shortest: Fe–S 22.6 per nm² at 2.26–2.75 Å, Fe–Pb 11.3 per nm² at 2.84–2.93 Å", "structure": {"cell_A": [[4.203, 4.203, 0.0], [-4.203, 4.203, 0.0], [0.0, 0.0, 50.4]], "symbols": "Pb S Pb S Pb S Pb S Pb S Pb S Pb S Pb S Pb S Pb S Pb S Pb S Pb S Pb S Pb S Pb S Pt Fe Pt Fe Pt Fe Pt Fe Pt Fe Pt Fe Pt Fe Pt Fe Pt Fe Pt Fe Pt Fe Pt Fe Pt Fe Pt Fe Pt Fe Pt Fe Pt Fe Pt Fe Pt Fe Pt Fe", "substrate_atoms": 32, "positions_from_the_learned_potential_A": [[-2.1, 6.31, 6.96], [0.01, 0.01, 7.0], [-4.2, 4.2, 9.78], [-2.1, 6.3, 9.74], [2.1, 2.1, 12.89], [0.0, 0.0, 12.89], [0.0, 0.0, 15.86], [2.1, 2.1, 15.86], [2.1, 2.1, 18.83], [0.0, 0.0, 18.83], [0.0, 0.0, 21.81], [-2.1, 6.3, 21.81], [-2.11, 6.26, 24.73], [-4.16, 4.21, 24.7], [-0.63, 6.2, 27.8], [-1.96, 3.59, 28.68], [-2.1, 2.1, 6.96], [0.01, 4.21, 7.0], [0.0, 4.2, 9.78], [-2.1, 2.1, 9.74], [-2.1, 2.1, 12.89], [0.0, 4.2, 12.89], [-0.0, 4.2, 15.86], [-2.1, 2.1, 15.86], [2.1, 6.3, 18.83], [-0.0, 4.2, 18.83], [-0.0, 4.2, 21.81], [-2.1, 2.1, 21.81], [-2.1, 2.19, 24.66], [-0.06, 4.2, 24.63], [2.32, 4.99, 27.73], [0.79, 2.56, 28.71], [1.6, 5.2, 43.44], [0.76, 6.88, 41.54], [1.6, 5.2, 39.63], [0.76, 6.88, 37.72], [1.6, 5.2, 35.82], [0.76, 6.88, 33.91], [1.6, 5.2, 32.01], [0.76, 6.88, 30.1], [-0.08, 0.16, 43.44], [-0.92, 1.84, 41.54], [-0.08, 0.16, 39.63], [-0.92, 1.84, 37.72], [-0.08, 0.16, 35.82], [-0.92, 1.84, 33.91], [-0.08, 0.16, 32.01], [-0.92, 1.84, 30.1], [0.76, 2.68, 43.44], [-0.08, 4.36, 41.54], [0.76, 2.68, 39.63], [-0.08, 4.36, 37.72], [0.76, 2.68, 35.82], [-0.08, 4.36, 33.91], [0.76, 2.68, 32.01], [-0.08, 4.36, 30.1], [-0.92, 6.04, 43.44], [2.44, 3.52, 41.54], [-0.92, 6.04, 39.63], [2.44, 3.52, 37.72], [-0.92, 6.04, 35.82], [2.44, 3.52, 33.91], [-0.92, 6.04, 32.01], [2.44, 3.52, 30.1], [-1.76, 3.52, 43.44], [-2.6, 5.2, 41.54], [-1.76, 3.52, 39.63], [-2.6, 5.2, 37.72], [-1.76, 3.52, 35.82], [-2.6, 5.2, 33.91], [-1.76, 3.52, 32.01], [-2.6, 5.2, 30.1]], "relaxed_positions_A": [[-2.1, 6.31, 6.96], [0.01, 0.01, 7.0], [-4.2, 4.2, 9.78], [-2.1, 6.3, 9.74], [2.1, 2.1, 12.89], [0.0, 0.0, 12.89], [0.0, 0.0, 15.86], [2.1, 2.1, 15.86], [2.1, 2.1, 18.83], [0.0, 0.0, 18.83], [0.0, 0.0, 21.81], [-2.1, 6.3, 21.81], [-2.2, 6.32, 24.67], [-4.16, 4.22, 24.69], [-0.45, 5.94, 27.71], [-2.11, 3.4, 28.51], [-2.1, 2.1, 6.96], [0.01, 4.21, 7.0], [0.0, 4.2, 9.78], [-2.1, 2.1, 9.74], [-2.1, 2.1, 12.89], [0.0, 4.2, 12.89], [0.0, 4.2, 15.86], [-2.1, 2.1, 15.86], [2.1, 6.3, 18.83], [0.0, 4.2, 18.83], [0.0, 4.2, 21.81], [-2.1, 2.1, 21.81], [-2.11, 2.23, 24.66], [-0.0, 4.17, 24.65], [2.69, 4.81, 27.61], [0.93, 2.5, 28.58], [1.66, 5.12, 43.45], [0.82, 6.8, 41.55], [1.66, 5.12, 39.64], [0.82, 6.8, 37.74], [1.66, 5.12, 35.83], [0.81, 6.8, 33.92], [1.66, 5.1, 31.98], [0.78, 6.75, 30.14], [-0.02, 0.07, 43.45], [-0.86, 1.75, 41.55], [-0.02, 0.07, 39.64], [-0.86, 1.75, 37.74], [-0.02, 0.07, 35.83], [-0.87, 1.73, 33.92], [-0.02, 0.07, 31.97], [-0.87, 1.81, 30.13], [0.82, 2.59, 43.45], [-0.02, 4.27, 41.55], [0.82, 2.59, 39.64], [-0.02, 4.27, 37.74], [0.82, 2.59, 35.83], [-0.01, 4.28, 33.93], [0.82, 2.59, 32.05], [0.0, 4.24, 30.05], [-0.86, 5.96, 43.45], [2.5, 3.43, 41.55], [-0.86, 5.96, 39.64], [2.5, 3.43, 37.74], [-0.86, 5.96, 35.83], [2.52, 3.43, 33.92], [-0.86, 5.94, 31.99], [2.53, 3.42, 30.12], [-1.7, 3.43, 43.45], [-2.55, 5.12, 41.55], [-1.7, 3.43, 39.64], [-2.55, 5.12, 37.74], [-1.7, 3.43, 35.83], [-2.55, 5.11, 33.93], [-1.7, 3.43, 32.05], [-2.52, 5.1, 30.13]], "largest_force_eV_per_A": 0.067}, "notes_on_the_results": {"warnings": ["Spin–orbit coupling may close or invert PbS's gap, so its edges may be out by a few tenths of an eV.", "The joined cell has rearranged, moving an atom of S in PbS by 4.1 Å, and another search could end elsewhere.", "The comparison with measurements had no search of the whole zone, and took every spin–orbit shift from r²SCAN, so it doesn't test how the edges of PbS are found here."], "why_null": "Values of electron_barrier_eV, hole_barrier_eV and interface_dipole_eV that aren't known to be sound are left out."}, "run_times": ["structure search with the learned potential PET-MAD and D3 (72 atoms): 106 s on 16 vCPUs (AMD EPYC).", "r²SCAN+rVV10 potentials and edges of a bulk crystal in our DFT code (2 atoms): 5 s on 16 vCPUs (AMD EPYC).", "HSE06 band edges of a bulk crystal in our DFT code (2 atoms): 8 s on 16 vCPUs (AMD EPYC).", "r²SCAN+rVV10 relaxation of a slab in our DFT code, 3 runs (32 to 72 atoms): 35 to 1,511 s each on 16 vCPUs (AMD EPYC, Intel Xeon).", "r²SCAN+rVV10 single point of a slab in our DFT code (72 atoms): 225 s on 60 vCPUs (AMD EPYC).", "r²SCAN+rVV10 single point of a slab in our DFT code, 2 runs (32 to 40 atoms): 21 to 79 s each on 16 vCPUs (AMD EPYC).", "HSE06 band edges of PbS, at listed points and over the zone, in our DFT code (2 atoms): 9 s on 16 vCPUs (AMD EPYC).", "HSE06 band edges of PbS over the zone, without and with spin–orbit coupling, each started from r²SCAN, in our DFT code (2 atoms): 54 s on 16 vCPUs (Intel Xeon)."]}